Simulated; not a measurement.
{"property": "nucleation of a metal on a surface: a small cluster, flat against heaped", "metal": "Ti", "atoms": 5, "substrate": "Si(111), with one CH₃ on each top Si atom", "series": ["Ti clusters on Si(111), with one CH₃ on each top Si atom, by the number of atoms", "Clusters of 5 atoms on Si(111), with one CH₃ on each top Si atom, by the metal", "Clusters of 5 Ti atoms, by the substrate"], "slab": "The slab was cut from the bulk crystal, with 3 bilayers and an H-capped back. The lowest bilayer and its H are held. Its cell has 99 atoms. A cluster on top may be only metastable, and bindings can't be compared between metals here.", "method": "Plane-wave PAW DFT, with a dipole correction, a 2×2 k-mesh and 0.03 eV of Gaussian smearing, from which the energies are extrapolated to none. r²SCAN+rVV10 (cutoff 510 eV) chose the structures. PBEsol (510 eV) and rev-vdW-DF2 (510 eV) relaxed those again wherever they give a value, with no wider search. All are on r²SCAN+rVV10's lattice. In the DFT code each final energy had a search for lower electronic states with collinear spins, which doesn't try every magnetic order. There is no spin–orbit, zero-point or thermal term, and no vibrations were calculated. The free atom is in each method's lowest state, which needn't be the real atom's.", "search": "The learned potentials PET-MAD-S v1.6.0 and PET-OMat-S v1.0.0 (with D3) and a third one relaxed 550 random, grown and altered starts, some of them as deep as the lone adatom, and any that split or came within 4.3 Å of its periodic image was dropped. r²SCAN+rVV10 at 450 eV on a 1×1 k-mesh shifted off Γ began to relax 21 of their low structures, and went on with 16, of which 6 had the full settings. A potential also chose some of the relaxations' steps, but every structure here ends on DFT's own forces (at most 0.06 eV/Å, or 0.08 in the other relaxed methods). PBEsol's values for the heaped cluster of 3 are from another structure, which another search had chosen, and which is 0.06 eV lower in that method.", "definitions": "A cluster is heaped if an atom sits on top of others, or stands over 1.2 Å above one and clearly further from the slab, so an upright one counts. Any other is called flat, and can be tilted, puckered or even three-dimensional. Either may be a saddle. One under which a bond of the slab has parted counts apart, as reacted. Reactions, alloying and defects weren't searched for. But for their difference, the energies are of the lower of flat and heaped, and a positive binding is a gain.", "known_errors": "This method missed our own marks against measurements. In r²SCAN+rVV10, dimers' binding on metals had a median error of 47% (0.09 eV; always guessing the measured median gives 34%), too strong in 6 of 14, with the right sign in 10 of 11 changes over 0.1 eV. Lone atoms' binding, nearly all on metals, had a median error of 26% (0.53 eV; always guessing the measured median gives 15%), too strong in 21 of 26, with the right sign in 48 of 62 changes over 0.1 eV. Whether the flat cluster of six is the lower gave the observed wetting in 50 of 59 pairs, and wrongly said 'wets' in 9 and 'does not wet' in 0, while guessing that metals alone are wetted gets 50. No nitride, silica or passivated face was among these. A search of twice the effort from another seed, on 25 random pairs of this sort, ended over 0.1 eV lower for 8 of 129 structures and as much higher for 1 (by at most 1.2 eV, or 11% of that one's binding against free atoms). It found 6 forms that the first hadn't, and missed 3. With a denser mesh (and a metal one layer thicker) or a wider sheet, the binding per atom of 12 clusters of four against free atoms moved by at most 0.09 eV (2%). Heaped less flat moved by at most 0.11 eV (10% of its mean size), but for one case whose new search missed the lowest heap, by 2.0 eV.", "doubts": ["Some of these results are doubtful; see the notes after them."], "energies_eV": {"binding per atom, against lone adatoms": {"PBEsol": -0.04, "rev-vdW-DF2": 0.53}, "binding of the last atom, against a lone adatom": {"PBEsol": 1.28, "rev-vdW-DF2": 1.8}, "energy per atom over the bulk metal": {"PBEsol": 2.54, "rev-vdW-DF2": 2.46}, "binding per atom, against free atoms": {"PBEsol": 3.28, "rev-vdW-DF2": 2.92}, "binding against two clusters, of 3 and 2 atoms": {"PBEsol": 2.79, "rev-vdW-DF2": 3.83}}, "agreement_on_the_sign": {"binding per atom, against lone adatoms": "too close to tell, as a value is within 0.04 eV of zero"}, "forms_not_found": {"flat": "Of the flat structures that r²SCAN+rVV10 followed, 6 became heaped."}, "reacted_over_the_lowest_intact_in_r²SCAN+rVV10_eV": -7.18, "structures_in_r²SCAN+rVV10": {"surface_cell_ang": [[11.53, 0.0], [-5.77, 9.99]], "heaped": {"shape": "three-dimensional", "raised_atoms": 2, "distances_between_neighbours_ang": [2.48, 2.5, 2.51, 2.54, 2.54, 2.54, 2.6, 2.61, 2.73], "each_atom's_nearest_in_the_slab_ang": ["H 3.46", "H 2.12, C 2.53", "H 2.13, C 2.57", "H 4.33", "H 2.14, H 2.43, C 2.55"], "heights_over_the_clean_slab's_highest_atom_but_H_ang": [3.71, 2.38, 2.4, 4.45, 2.39], "largest_move_of_a_slab_atom_but_H_ang": 0.06, "bader_charge_e": 0.53, "atoms'_Hirshfeld_moments_muB": [-1.4, 0.6, 1.0, 1.2, 0.6], "moment_of_the_cell_muB": 2.1, "work_function_eV": 3.27, "binding_within_the_cluster_lifted_off_and_frozen_eV": 10.39, "binding_of_that_frozen_cluster_to_the_slab_eV": 1.11, "distance_to_its_periodic_image_ang": 8.3, "atoms_from_its_middle_ang": ["Ti 1.84 -0.95 0.64", "Ti 0.78 1.02 -0.69", "Ti -1.73 0.88 -0.67", "Ti -0.49 0.27 1.38", "Ti -0.40 -1.23 -0.67"], "nearest_slab_atoms_ang": ["H 0.76 0.58 -2.76", "H -1.41 1.15 -2.76", "H -0.89 -1.07 -2.75", "H 0.57 -2.14 -2.70", "H 1.09 2.36 -2.75", "H -3.10 0.54 -2.74", "C 1.46 1.39 -3.09", "C -0.46 -2.04 -3.08", "C -2.45 1.34 -3.09", "H 2.46 1.20 -2.69", "H -1.08 -2.87 -2.71", "H -2.80 2.31 -2.71"]}, "reacted": {"shape": "three-dimensional", "distances_between_neighbours_ang": [2.45, 2.53, 2.54, 2.86, 3.0, 3.01], "each_atom's_nearest_in_the_slab_ang": ["H 2.20, Si 2.42, Si 2.52, Si 2.54, Si 2.62, Si 2.71, C 2.74", "H 2.17, H 2.20, C 2.35, C 2.36, Si 2.69, Si 2.69", "C 2.25, C 2.29, H 2.43", "C 2.24, H 2.25, C 2.35, H 2.57"], "heights_over_the_clean_slab's_highest_atom_but_H_ang": [-1.17, 0.16, -1.17, -0.01, -0.06], "slab_bonds_parted": {"C–Si": 3, "Si–Si": 3}, "largest_move_of_a_slab_atom_but_H_ang": 2.7, "bader_charge_e": 6.05, "atoms'_Hirshfeld_moments_muB": [-0.1, 0.5, 0.0, 0.7, 0.7], "moment_of_the_cell_muB": 2.0, "highest_filled_and_lowest_empty_level_on_the_mesh_from_the_vacuum_eV": [-3.52, -3.25], "distance_to_its_periodic_image_ang": 6.4, "atoms_from_its_middle_ang": ["Ti -1.44 2.25 -0.72", "Ti 0.00 -0.03 0.61", "Ti 1.42 2.25 -0.72", "Ti -1.22 -2.25 0.44", "Ti 1.23 -2.23 0.39"], "nearest_slab_atoms_ang": ["H 1.23 0.15 2.40", "H 2.80 2.83 0.88", "H -2.81 2.87 0.88", "H -1.41 0.27 2.27", "C 1.59 -0.87 2.14", "C -1.61 -0.81 2.12", "H 1.05 -3.83 1.96", "C -0.02 -3.55 1.88", "Si -0.01 2.63 1.20", "H -2.90 -3.94 0.89", "Si 1.81 4.22 -2.25", "Si -1.82 4.22 -2.24", "Si 0.00 0.91 -2.33", "H 3.72 -2.58 0.89", "Si 0.00 -3.55 -1.50", "Si -1.82 -0.27 -1.35", "Si 1.82 -0.26 -1.35", "H -2.71 -0.83 2.08", "H 2.97 -4.21 0.80", "H 2.68 -0.73 2.11", "Si 3.84 3.18 -1.52", "Si -3.85 3.18 -1.52", "H -0.51 -4.52 1.73", "H 1.34 -1.49 3.01", "C 3.75 3.18 0.39", "C -3.79 3.09 0.39", "H -1.30 -1.31 3.05", "H -0.27 -3.19 2.88", "Si 1.95 -2.45 -2.30", "Si -1.96 -2.45 -2.28", "C 3.79 -3.58 0.44", "H -4.11 -2.62 0.90", "C -3.84 -3.59 0.46", "Si -3.78 0.91 -2.20", "Si 3.79 0.89 -2.17", "H -4.48 2.32 0.75"]}}, "lone_adatom": {"binding_against_the_free_atom_eV": {"PBEsol": 3.33, "rev-vdW-DF2": 2.39}, "in_r²SCAN+rVV10": {"each_atom's_nearest_in_the_slab_ang": ["H 2.11, H 2.11, H 2.12, Si 2.47, Si 2.47, Si 2.48, C 2.55, C 2.55"], "heights_over_the_clean_slab's_highest_atom_but_H_ang": [-1.15], "largest_move_of_a_slab_atom_but_H_ang": 0.15, "bader_charge_e": 1.09, "atoms'_Hirshfeld_moments_muB": [1.6], "moment_of_the_cell_muB": 2.0, "highest_filled_and_lowest_empty_level_on_the_mesh_from_the_vacuum_eV": [-2.5, -2.43]}}, "free_atom's_unpaired_electrons": {"r²SCAN+rVV10": 4.0, "PBEsol": 4.0, "rev-vdW-DF2": 3.5, "HSE06+D3(BJ)": 2.0}, "bulk_metal_cohesive_energy_eV": {"r²SCAN+rVV10": 4.88, "PBEsol": 5.82, "rev-vdW-DF2": 5.38}, "clean_slab_in_r²SCAN+rVV10": {"band_edges_from_the_vacuum_on_a_3x3_mesh_through_Gamma_eV": [-3.96, -2.72]}, "other_runs": "Those of the lone adatom, the clean slab and the other references are in this pair's record of two atoms, and each smaller cluster's in its own.", "notes_on_the_results": {"doubts": ["The lone adatom lies 1.1 Å below the slab's highest atom but H, and so in the surface or a hollow of it.", "In r²SCAN+rVV10 the lone adatom has sunk into the surface, while 5 of the 5 atoms of the cluster that the energies use lie over 1.5 Å higher. So its bindings against lone adatoms include the cost of bringing those up, and don't say how atoms bind when they meet on top of the surface.", "The lowest cluster of 2 lies at another depth than this size's, by over 1.5 Å. So a binding that counts from such a one includes a change of place, and can be large and of either sign.", "The lone adatom is only metastable. A separate search found one that stretches or opens a bond of the surface, and is more strongly bound by 0.15 eV in r²SCAN+rVV10 (6% of its binding).", "With 2, 3, 4 and 5 Ti a reacted structure lies lower in r²SCAN+rVV10, so the intact ones that the energies use are only metastable.", "The program questioned the state or energy of the lone adatom in HSE06+D3(BJ) (gap_may_close) and the heaped cluster of 4 in HSE06+D3(BJ) (excitonic_instability, small_band_overlap)."]}, "run_times": ["relaxations with a learned potential, and not DFT, 4 runs (104 atoms): 1 to 24 s each on one shared H100.", "search for a cluster's structures on the learned potential PET-MAD-S v1.6.0 (104 atoms): 747 s on 8 vCPUs (AMD EPYC).", "search for a cluster's structures on the learned potential PET-OMat-S v1.0.0 (104 atoms): 764 s on 8 vCPUs (Intel Xeon).", "r²SCAN+rVV10 points of a first look at a cluster, in the DFT code, 4 runs (104 atoms): 118 to 302 s each on 8 vCPUs (AMD EPYC, Intel Xeon).", "r²SCAN+rVV10 points of a first look at a cluster (first steps chosen on PET-MAD-S v1.6.0, corrected to them), in the DFT code, 6 runs (104 atoms): 147 to 325 s each on 8 vCPUs (AMD EPYC, Intel Xeon).", "r²SCAN+rVV10 points of a first look at a cluster (first steps chosen on PET-OMat-S v1.0.0, corrected to them), in the DFT code, 9 runs (104 atoms): 169 to 371 s each on 8 vCPUs (AMD EPYC, Intel Xeon).", "r²SCAN+rVV10 points that relax a cluster (first steps chosen on PET-OMat-S v1.0.0, corrected to them), in the DFT code, 7 runs (104 atoms): 176 to 2,221 s each on 8 vCPUs (AMD EPYC, Intel Xeon).", "r²SCAN+rVV10 points that relax a cluster (first steps chosen on PET-MAD-S v1.6.0, corrected to them), in the DFT code, 5 runs (104 atoms): 232 to 1,800 s each on 8 vCPUs (AMD EPYC, AMD EPYC 9755, Intel Xeon).", "r²SCAN+rVV10 points that relax a cluster, in the DFT code, 2 runs (104 atoms): 182 to 2,533 s each on 8 vCPUs (AMD EPYC, AMD EPYC 9755).", "r²SCAN+rVV10 points that relax a cluster, with the search for lower states (first steps chosen on PET-OMat-S v1.0.0, corrected to them), in the DFT code, 3 runs (104 atoms): 1,830 to 6,241 s each on 16 vCPUs (AMD EPYC, Intel Xeon).", "r²SCAN+rVV10 points that relax a cluster, with the search for lower states, in the DFT code, 2 runs (104 atoms): 2,707 to 4,305 s each on 16 vCPUs (AMD EPYC, Intel Xeon).", "r²SCAN+rVV10 points that relax a cluster, with the search for lower states (first steps chosen on PET-MAD-S v1.6.0, corrected to them), in the DFT code, 2 runs (104 atoms): 1,495 to 3,264 s each on 16 vCPUs (AMD EPYC 9755).", "search for a cluster's structures at the lone adatom's depth, on the learned potential PET-MAD-S v1.6.0, 2 runs (104 atoms): 303 to 342 s each on 16 vCPUs (AMD EPYC).", "search for a cluster's structures at the lone adatom's depth, on the learned potential PET-OMat-S v1.0.0, 2 runs (104 atoms): 185 to 248 s each on 16 vCPUs (AMD EPYC).", "r²SCAN+rVV10 points of a first look at a cluster (first steps chosen on PET-MAD-S v1.6.0, corrected to them), in the DFT code (104 atoms): 19 s on one H100.", "r²SCAN+rVV10 points of a first look at a cluster (first steps chosen on PET-OMat-S v1.0.0, corrected to them), in the DFT code (104 atoms): 18 s on one H100.", "r²SCAN+rVV10 points that relax a cluster (first steps chosen on PET-OMat-S v1.0.0, corrected to them), in the DFT code (104 atoms): 32 s on one H100.", "r²SCAN+rVV10 points that relax a cluster (first steps chosen on PET-MAD-S v1.6.0, corrected to them), in the DFT code (104 atoms): 31 s on one H100.", "r²SCAN+rVV10 points that relax a cluster, with the search for lower states (first steps chosen on PET-OMat-S v1.0.0, corrected to them), in the DFT code (104 atoms): 57 s on one H100.", "PBEsol points that relax a cluster, with the search for lower states (first steps chosen on PET-OMat-S v1.0.0, corrected to them), in the DFT code (104 atoms): 636 s on 16 vCPUs (AMD EPYC).", "rev-vdW-DF2 points that relax a cluster, with the search for lower states (first steps chosen on PET-OMat-S v1.0.0, corrected to them), in the DFT code (104 atoms): 622 s on 16 vCPUs (Intel Xeon 6975P-C).", "r²SCAN+rVV10 single points of a cluster lifted off its slab, with the search for lower states, in the DFT code (5 atoms): 431 s on 8 vCPUs (AMD EPYC)."]}